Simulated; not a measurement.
{"material": "amorphous Si₇₁Ta₁₉Ti₁₀ oxynitride with 39% N", "family": "silicate, aluminate and oxynitride glasses", "design": {"Al": 0, "Mg": 0, "Sr": 0, "La": 0, "Y": 0, "Sc": 0, "Ta": 19, "Ti": 10, "nitrogen": 39}, "nominal_atomic_percent": {"Si": 25.79, "Ta": 6.9, "Ti": 3.63, "O": 38.84, "N": 24.83}, "method": "One small cell of this glass, which a learned potential quenched from the melt. r²SCAN in the DFT code relaxed the atoms without spin, in a cell whose volume the potential had set, and HSE06 was run on the result. A gap lies between a cell's highest filled and lowest empty levels at Γ, so tail and defect states count. The formation energy is from the elements' crystals and O₂ and N₂ molecules, with no correction. The quench is many orders of magnitude faster than any real melt's, and the glass has no hydrogen or pores, so a deposited film may be denser or lighter. This composition may crystallise, unmix or lose nitrogen when it is really melted.", "check_against_measurements": "None of these values has been checked against measurements.", "atoms_in_the_cell": {"N": 19, "O": 30, "Si": 20, "Ta": 5, "Ti": 3}, "shows_crystalline_order": false, "formation_energy_ev_per_atom": -2.096, "r2scan_gap_ev": 2.105, "hse06_gap_ev": 3.201, "relaxation": {"converged": true, "steps": 8, "energy_change_ev": -0.343, "largest_force_left_ev_per_angstrom": 0.034}, "structure_from_the_learned_potential": {"cubic_cell_side_angstrom": 10.125, "positions_angstrom": {"N": [[6.29, 3.658, 6.053], [2.054, 3.38, 2.657], [2.233, 8.567, 3.898], [8.653, 1.08, 2.615], [1.938, 9.772, 9.178], [7.845, 1.355, 5.311], [4.898, 9.988, 9.394], [9.157, 5.744, 0.212], [9.879, 1.578, 7.004], [9.121, 4.13, 5.943], [0.143, 0.353, 4.417], [0.65, 4.097, 7.906], [8.24, 8.177, 8.925], [5.278, 6.213, 5.318], [7.314, 0.598, 8.167], [9.902, 3.298, 0.615], [3.543, 8.051, 6.463], [7.008, 9.872, 0.798], [7.95, 3.636, 8.39]], "O": [[4.032, 7.503, 8.722], [7.56, 9.038, 4.186], [7.16, 2.533, 0.97], [6.546, 5.209, 0.89], [2.186, 0.071, 6.101], [0.257, 8.165, 0.465], [8.635, 6.67, 6.64], [2.315, 4.904, 0.425], [4.678, 9.378, 4.467], [9.451, 0.336, 9.886], [0.008, 8.023, 3.18], [5.6, 5.247, 8.068], [3.918, 3.87, 4.61], [6.474, 4.229, 3.693], [6.207, 6.96, 2.992], [3.48, 1.342, 3.695], [1.038, 0.156, 1.795], [4.417, 9.659, 1.885], [6.441, 8.03, 6.752], [5.486, 2.579, 8.464], [0.448, 6.589, 8.476], [4.528, 0.512, 7.11], [0.956, 6.325, 5.188], [5.374, 7.574, 0.721], [1.78, 6.064, 2.721], [6.022, 1.181, 2.952], [9.186, 3.615, 3.298], [8.809, 9.274, 6.556], [1.701, 2.463, 5.214], [4.224, 5.395, 2.085]], "Si": [[9.414, 3.224, 7.376], [0.733, 9.705, 0.185], [1.254, 7.111, 3.802], [5.562, 6.256, 1.66], [0.871, 9.436, 3.254], [9.51, 7.234, 9.595], [2.826, 2.802, 4.071], [8.501, 0.27, 4.129], [0.939, 1.116, 5.768], [8.007, 8.017, 7.224], [8.387, 0.706, 6.819], [7.999, 9.811, 9.509], [6.3, 3.816, 7.725], [4.66, 0.377, 3.218], [3.124, 9.072, 5.251], [2.666, 4.905, 2.032], [5.385, 4.565, 4.902], [5.588, 0.952, 8.264], [7.195, 1.136, 1.783], [5.408, 9.194, 0.656]], "Ta": [[7.935, 4.113, 0.194], [7.823, 3.292, 4.774], [0.664, 4.777, 9.677], [0.105, 2.483, 2.291], [3.437, 9.262, 8.182]], "Ti": [[6.095, 7.827, 4.56], [0.048, 5.673, 6.631], [4.94, 6.849, 7.198]]}}, "structure_relaxed_by_dft": {"cubic_cell_side_angstrom": 10.125, "positions_angstrom": {"N": [[6.341, 3.672, 5.988], [2.044, 3.382, 2.679], [2.188, 8.539, 3.937], [8.61, 1.263, 2.723], [1.953, 9.725, 9.22], [7.842, 1.362, 5.38], [4.896, 10.0, 9.395], [9.139, 5.708, 0.183], [9.914, 1.534, 7.038], [9.13, 4.071, 5.922], [0.144, 0.347, 4.424], [0.651, 4.083, 7.891], [8.226, 8.181, 8.953], [5.298, 6.227, 5.228], [7.333, 0.592, 8.209], [9.89, 3.327, 0.594], [3.514, 7.986, 6.469], [7.002, 9.907, 0.849], [7.951, 3.63, 8.364]], "O": [[4.134, 7.556, 8.71], [7.578, 9.087, 4.152], [7.158, 2.553, 0.934], [6.5, 5.244, 0.773], [2.216, 0.043, 6.113], [0.243, 8.116, 0.481], [8.611, 6.644, 6.708], [2.328, 4.883, 0.427], [4.675, 9.355, 4.469], [9.466, 0.31, 9.935], [10.114, 7.984, 3.178], [5.592, 5.229, 7.986], [3.935, 3.862, 4.597], [6.487, 4.194, 3.623], [6.251, 6.991, 2.927], [3.474, 1.336, 3.72], [1.012, 0.092, 1.823], [4.404, 9.669, 1.9], [6.432, 8.037, 6.747], [5.481, 2.572, 8.395], [0.448, 6.557, 8.497], [4.574, 0.492, 7.081], [0.926, 6.322, 5.219], [5.359, 7.604, 0.713], [1.784, 6.054, 2.736], [5.996, 1.231, 2.965], [9.254, 3.814, 3.278], [8.817, 9.249, 6.575], [1.709, 2.454, 5.235], [4.228, 5.417, 2.075]], "Si": [[9.435, 3.187, 7.377], [0.748, 9.656, 0.217], [1.224, 7.089, 3.819], [5.56, 6.28, 1.622], [0.85, 9.4, 3.268], [9.481, 7.217, 9.61], [2.83, 2.795, 4.091], [8.49, 0.306, 4.17], [0.966, 1.092, 5.782], [7.98, 8.024, 7.254], [8.399, 0.678, 6.864], [8.0, 9.819, 9.562], [6.29, 3.798, 7.676], [4.661, 0.373, 3.238], [3.135, 9.012, 5.252], [2.671, 4.903, 2.032], [5.411, 4.568, 4.833], [5.595, 0.938, 8.261], [7.181, 1.193, 1.813], [5.39, 9.23, 0.666]], "Ta": [[7.911, 4.138, 0.162], [7.834, 3.262, 4.73], [0.694, 4.803, 9.641], [0.074, 2.613, 2.307], [3.424, 9.281, 8.147]], "Ti": [[6.107, 7.775, 4.536], [10.113, 5.643, 6.625], [4.932, 6.864, 7.228]]}}, "run_times": ["a learned potential's quench at 7 K/ps in LAMMPS, 4 melts to a run, 4 runs (399 to 402 atoms): 3,301 to 3,812 s each on 4 vCPUs (AMD EPYC).", "a learned potential's quench of 6 small cells in LAMMPS (77 atoms): 192 s on 4 vCPUs (AMD EPYC).", "r²SCAN relaxation, 6 runs (77 to 80 atoms): 28 to 45 s each on 16 vCPUs (AMD EPYC, Intel Xeon).", "r²SCAN single point, 6 runs (77 to 80 atoms): 5 to 16 s each on 16 vCPUs (AMD EPYC, Intel Xeon).", "HSE06 single point, 6 runs (77 to 80 atoms): 14 to 30 s each on 16 vCPUs (AMD EPYC, Intel Xeon)."]}